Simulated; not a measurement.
{"series": "Paramagnetic W on a site of a group-IV crystal, at the charge -1, with S = 1/2", "what_changes": "the host or the site, and with them perhaps the atom that holds the spin", "about": "These values are gathered from the members' own records, and the series may have further members that aren't given here. A pair of members is compared in the methods that have both. The methods disagree on it if two put it in opposite orders, each by more than any stated margin, and it's otherwise too close to tell if one is within that margin. Signs are counted likewise. A percentage is null where the mean size is within the margin. Agreement between methods doesn't show that they're right.", "quantities": [{"quantity": "the isotropic hyperfine coupling of ¹⁸³W, in MHz", "methods_and_checks": ["These are calculated by DFT in VASP, in HSE06, a dielectric-dependent PBE0, r²SCAN and PBEsol, all at HSE06's static structure, with no spin–orbit coupling. Even in the hybrids, a small isotropic part can be off by tens of per cent or more for that reason, as each record's tests on radicals show. Each cell has one k-point. For the same spin density a coupling goes as 1/S. Against measured couplings, HSE06's median error in size was 7% for nuclei other than transition-metal guests' own, which passed our check, and 39% for those, which missed it: d³ and d⁵ ions were too small, and the d⁷ and d⁸ ions of Co, Ni and Cu too large."], "members": [{"member": "W_C(-1) in diamond", "note": "the PAW file's error in its metal's a is large", "HSE06": -80.5, "DD-PBE0": -85.6, "PBEsol": -47.5}, {"member": "W_Ge(-1) in germanium", "note": "the PAW file's error in its metal's a is large", "HSE06": -40.0, "DD-PBE0": -44.2, "PBEsol": -16.5}, {"member": "W_Si(-1) in silicon", "note": "the PAW file's error in its metal's a is large", "HSE06": -43.4, "DD-PBE0": -50.7, "PBEsol": -17.7}], "agreement": {"margin": 1.0, "all methods": {"on_each_member's_sign": {"agree": 3, "disagree": 0}, "on_each_pair's_order": {"agree": 3, "disagree": 0}}, "DD-PBE0 against HSE06": {"on_each_member's_sign": {"agree": 3, "disagree": 0}, "on_each_pair's_order": {"agree": 3, "disagree": 0}, "mean_difference": -5.53, "mean_absolute_difference_as_percent_of_the_mean_size": 10.1, "mean_absolute_difference_in_changes_between_members_as_percent_of_their_mean_size": 7.7}, "PBEsol against HSE06": {"on_each_member's_sign": {"agree": 3, "disagree": 0}, "on_each_pair's_order": {"agree": 3, "disagree": 0}, "mean_difference": 27.4, "mean_absolute_difference_as_percent_of_the_mean_size": 50.2, "mean_absolute_difference_in_changes_between_members_as_percent_of_their_mean_size": 23.5}}}, {"quantity": "the net spin in the space that is nearer to the guest than to any other atom, in electrons", "methods_and_checks": ["These are calculated by DFT in VASP, in HSE06, a dielectric-dependent PBE0, r²SCAN and PBEsol, all at HSE06's static structure, with no spin–orbit coupling. Even in the hybrids, a small isotropic part can be off by tens of per cent or more for that reason, as each record's tests on radicals show. Each cell has one k-point. For the same spin density a coupling goes as 1/S. Against measured couplings, HSE06's median error in size was 7% for nuclei other than transition-metal guests' own, which passed our check, and 39% for those, which missed it: d³ and d⁵ ions were too small, and the d⁷ and d⁸ ions of Co, Ni and Cu too large."], "members": [{"member": "W_C(-1) in diamond", "note": "the PAW file's error in its metal's a is large", "HSE06": 0.653, "DD-PBE0": 0.643, "r²SCAN": 0.658, "PBEsol": 0.606}, {"member": "W_Ge(-1) in germanium", "note": "the PAW file's error in its metal's a is large", "HSE06": 0.879, "DD-PBE0": 0.803, "r²SCAN": 0.851, "PBEsol": 0.754}, {"member": "W_Si(-1) in silicon", "note": "the PAW file's error in its metal's a is large", "HSE06": 0.893, "DD-PBE0": 0.815, "r²SCAN": 0.908, "PBEsol": 0.718}], "agreement": {"margin": 0.02, "all methods": {"on_each_member's_sign": {"agree": 3, "disagree": 0}, "on_each_pair's_order": {"agree": 2, "disagree": 1}}, "DD-PBE0 against HSE06": {"on_each_member's_sign": {"agree": 3, "disagree": 0}, "on_each_pair's_order": {"agree": 2, "disagree": 0, "too_close_to_tell": 1}, "mean_difference": -0.0547, "mean_absolute_difference_as_percent_of_the_mean_size": 6.8, "mean_absolute_difference_in_changes_between_members_as_percent_of_their_mean_size": 28.3}, "r²SCAN against HSE06": {"on_each_member's_sign": {"agree": 3, "disagree": 0}, "on_each_pair's_order": {"agree": 2, "disagree": 0, "too_close_to_tell": 1}, "mean_difference": -0.00267, "mean_absolute_difference_as_percent_of_the_mean_size": 2.0, "mean_absolute_difference_in_changes_between_members_as_percent_of_their_mean_size": 17.9}, "PBEsol against HSE06": {"on_each_member's_sign": {"agree": 3, "disagree": 0}, "on_each_pair's_order": {"agree": 2, "disagree": 0, "too_close_to_tell": 1}, "mean_difference": -0.116, "mean_absolute_difference_as_percent_of_the_mean_size": 14.3, "mean_absolute_difference_in_changes_between_members_as_percent_of_their_mean_size": 53.3}}}]}